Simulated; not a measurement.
{"property": "local vibrational modes of a defect", "host": "monoclinic HfO₂", "formula": "HfO2", "defect": "Si on a site of Hf paired with an interstitial Cu", "symbol": "Si_Hf–Cu_i", "charge": "+2", "space_group_of_the_host": "P2_1/c", "series": ["Local modes of Si on a site of Hf paired with another defect, in monoclinic HfO₂", "Local modes of Si_Hf–Cu_i in monoclinic HfO₂, by charge", "Local modes of Si_Hf–Cu_i(+2) across hosts"], "method": "Every value is calculated by DFT, and not measured, in the plane-wave PAW program VASP 6.6.1, and is in the meta-GGA r²SCAN unless it's under another method's name. The cell has 96 sites, on the lattice of r²SCAN in our DFT code, with one mean-value k-point, a cutoff of 500 eV and the PAW files Cu_GW, Hf_sv_GW, O_GW_new and Si. Its charge has a uniform background, and its forces no correction for that. Each run began with a rough one in PBEsol, from neutral atoms, whose mismatch in charge can set off a BRMIX warning there. The form and spin that it starts from were the lowest at this charge in HSE06, in a search of many sites, shapes and spins in our DFT code, on an earlier build, in which this charge is stable for some Fermi levels. That leaves out states whose carrier spreads into the host's bands. Such a search misses a lower form in about 4% of cases. r²SCAN relaxed that start, and moved the light atom (Si#1) by ±0.02 Å along three axes. The other force constants began as the perfect supercell's in r²SCAN, with guessed springs for new bonds. Those that a local mode needs were then calculated, by further moves along it, until at least 95% of it lay along calculated moves. That analysis is by our own code. To compare methods, the screened hybrid HSE06 and the GGAs PBEsol and RPBE were each set to relax the defect in that cell, and to move it there along the highest of those modes, up to three (only the highest of a degenerate set), allowing for a small change in their shape. All keep that one lattice. Each method's own would change its values. There is no dispersion term, spin–orbit coupling, temperature or zero-point expansion of the lattice.", "lab_check": "For modes of heavier atoms, r²SCAN passed a check against 45 measured lines in semiconductors, with none in an oxide. It found no mode for one. Its harmonic values of the rest were 2.0% off on average and 9% at worst, and its changes between defects in one host were 8% off, with the right sign in 269 of the 270 that were over 3%. HSE06 was about 2% off, and PBEsol and RPBE 3 to 4% too low. Over both H and heavier atoms, 45 isotope shifts were 4.6% off. Most of the measured lines were read in abstracts, reviews and tables, and no mode in a gap of the host's bands was among them.", "known_error": "In 95 defects in oxides, nitrides and other crystals with wide gaps, a cell of about twice this size changed local modes by 0.5% on average and 2.6% at most, but for one that relaxed otherwise. A 2×2×2 k-mesh changed those of about 120 defects by 0.2% on average and 3% at most. Harder PAW files at 950 eV changed 115 defects' modes by 0.5% on average and 7% at most. Moving every atom changed three defects' by at most 0.2%. A mode near a band's edge can count as local in one cell and not in another, and one can be missed if it's weakly localised, above all in a gap, or if it lies mostly on a displaced neighbour. Under 1,000 cm⁻¹ HSE06's values, which come from its forces, are now and then rough. ", "definitions": "A local mode here lies outside the perfect crystal's phonon bands (over 1% above their top, or in a gap and 2.5% clear of them), and has at least 30% of its kinetic energy on the light atoms and their neighbours. The defect's other atoms may have modes of their own, which are given apart, and only where they were calculated and lie over 2% above the bands. The point group is that of the atoms within about 3 Å of the defect, to 0.05 Å. Modes that it makes degenerate are given as one, at their mean, since the cell's shape and its k-points can split them, and can lower the point group too. Wavenumbers are harmonic unless they're called anharmonic, and are for each element's commonest isotope. Whether a mode shows in infrared absorption or Raman scattering isn't calculated. A light atom's force constants and own wavenumbers are with every other atom held, along its three principal axes, and aren't lines of a spectrum. Its quartiles are those of the wavenumbers among which its kinetic energy along that axis is shared once all atoms move. Inside the host's bands these are rough, since they rest mostly on the perfect crystal's force constants, and are no sharp lines. A small v is a vacancy.", "notes": ["In the run with a net spin of 3 μB the energy stopped changing before the density was self-consistent, so that energy is rough."], "structure_in_r²SCAN": {"shape": "One Si lies 0.69 Å from a 7-fold site of Hf, with 5 O at 1.66 to 1.85 Å and 1 Cu at 2.52 Å. One Cu lies between the sites, with 5 O at 1.92 to 2.24 Å, 1 Si at 2.52 Å and 1 Hf at 2.72 Å. Those two atoms are 2.52 Å apart.", "point_group": "C1", "atoms_Å": {"Si#1": "0.000 0.000 0.000", "O#2": "0.663 -0.564 1.411", "O#3": "-1.431 -0.988 0.228", "O#4": "-0.980 1.407 0.474", "O#5": "1.405 1.052 -0.359", "O#6": "0.784 -1.190 -1.187", "Cu#7": "1.173 0.394 -2.191"}, "largest_force_left_eV/Å": 0.01}, "electrons_in_r²SCAN": {"net_spin_μB": 1, "moments_in_the_atoms'_spheres_μB": {"O#5": 0.09, "O#6": 0.11, "Cu#7": 0.57}, "least_gap_within_one_spin_at_the_k_point_eV": 2.12, "energies_of_other_net_spins_above_it_unrelaxed_eV": {"3 μB": 4.58}}, "top_of_the_host's_phonon_bands_in_r²SCAN": "820 cm⁻¹, from the force constants of a perfect cell of 144 sites. Those lack the long-range field of the longest longitudinal optical waves, which may lie higher, or in a gap. Without that field a gap among the optical bands can also close, and a mode in it then isn't listed.", "local_modes": [{"r²SCAN_wavenumber_cm⁻¹": 860, "degeneracy": 1, "lies": "5% above the host's phonon bands, but so near them that the longest longitudinal optical waves, which the cell lacks, may reach it", "motion": "It mainly stretches O#2–Si#1.", "shares_of_its_kinetic_energy": {"O#2": 0.62, "Si#1": 0.28, "O#3": 0.02}, "moves_for_a_longest_of_1": {"Si#1": "-0.19 0.19 -0.43", "O#2": "0.44 -0.32 0.84", "O#3": "-0.13 -0.13 0.01", "O#4": "-0.01 0.04 0.04", "O#5": "0.09 0.05 0.02", "O#6": "0.03 -0.04 -0.03"}, "changes_of_bonds_with_those_moves": {"Si#1–O#2": 1.5, "Si#1–O#3": 0.18, "Si#1–Cu#7": -0.33}, "isotopes_in_r²SCAN": [{"change": "³⁰Si in place of ²⁸Si at Si#1", "wavenumber_cm⁻¹": 852, "shift_cm⁻¹": -7.7}, {"change": "¹⁸O in place of ¹⁶O at O#2", "wavenumber_cm⁻¹": 831, "shift_cm⁻¹": -29.0}], "by_method_cm⁻¹": {"r²SCAN": 860, "HSE06": 876, "PBEsol": 827, "RPBE": 828}, "methods'_range_as_%_of_their_mean": 5.7}], "light_atoms_in_r²SCAN": [{"atom": "Si#1", "neighbours_Å": {"O#2": 1.659, "O#3": 1.754, "O#4": 1.779, "O#5": 1.791, "O#6": 1.855, "Cu#7": 2.516}, "principal_axes": [{"axis": "0.30 -0.39 0.87", "force_constant_eV/Å²": 35.7, "own_wavenumber_cm⁻¹": 589, "quartiles_cm⁻¹": [320, 500, 860]}, {"axis": "-0.93 -0.34 0.17", "force_constant_eV/Å²": 29.5, "own_wavenumber_cm⁻¹": 535, "quartiles_cm⁻¹": [400, 520, 640]}, {"axis": "-0.23 0.86 0.46", "force_constant_eV/Å²": 19.3, "own_wavenumber_cm⁻¹": 433, "quartiles_cm⁻¹": [330, 380, 480]}]}], "bonds_by_method_Å": {"Si#1–O#2": {"r²SCAN": 1.659, "HSE06": 1.654, "PBEsol": 1.673, "RPBE": 1.675}}, "host_crystal": {"primitive_cell_Å": ["5.1136 0.0000 -0.0068", "0.0000 5.1816 0.0000", "-0.8647 0.0000 5.2237"], "supercell_matrices": {"96 sites": [[0, 0, -2], [2, 0, 1], [-1, -2, 0]]}}, "run_times": ["r²SCAN relaxation, force constants and local modes, in VASP, in the small cell (97 atoms): 4,209 s on 32 vCPUs (Intel Xeon).", "HSE06 relaxation and displacements, in VASP, in the small cell (97 atoms): 20,122 s on 32 vCPUs (AMD EPYC).", "PBEsol relaxation and displacements, in VASP, in the small cell (97 atoms): 913 s on 32 vCPUs (AMD EPYC).", "RPBE relaxation and displacements, in VASP, in the small cell (97 atoms): 1,568 s on 32 vCPUs (Intel Xeon).", "r²SCAN single point at another spin, in VASP, in the small cell (97 atoms): 476 s on 32 vCPUs (AMD EPYC)."]}